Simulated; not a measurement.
{"title": "Ordered monolayers of R–PO(OH)₂ (R = 1H,1H,2H,2H-perfluorodecyl) on bare β-Mo₂N(001)", "method": "Plane-wave PAW DFT in VASP 6.6.1, at 0 K with no vibrations. rev-vdW-DF2 relaxed the structures, and r²SCAN+rVV10, optB88-vdW and BEEF-vdW are single points on those. The three vdW-DFs use VASP's recommended PAW datasets at 500 eV, and r²SCAN+rVV10 harder ones at 600 eV. The single points have real-space projectors, a dipole correction and on a metal a finer mesh of k-points than the relaxations. Smearing is Gaussian, of 0.15 eV on a metal and otherwise 0.03, and energies are extrapolated to none. At each density, rigid molecules with extended chains were packed from random starts, the learned potential PET-MAD-S with D3 relaxed and varied the best of those, and DFT relaxed the lowest few. The free molecule is the lowest of up to four conformers, with its chain extended. A second search on the potential began from the lowest arrangements of the heads and their protons that it had found with ethyl tails.", "known_errors": "This kind of calculation missed our marks against measured monolayers, each of which was compared at its measured density, or else at the one with the lowest energy per molecule. For 33 layers the change of work function was off by 0.5 to 0.6 eV (69 to 87%, by the functional), mostly too negative, which is about as poor as guessing one value. Only 8 of those were measured from a clean face, and there rev-vdW-DF2 was off by 0.4 eV (56%). The tilts of 22 were off by 23° (109%), mostly too large. The thicknesses of 13 were off by 18%, and the densities of 18 by 19%, both mostly too small. The energies are unchecked. A second, harder search of 55 random layers found a packing over 0.1 eV lower for 3 of them, by up to 0.3 eV (16%). It moved their changes of work function, which depend strongly on the packing, by about 0.14 eV (12%) on average, and by up to 1.6 eV. Finer k-points moved 16 layers' energies by at most 0.02 eV (0.3% on average). The layer is a perfect crystal with at most three molecules in its cell, on a flat face. So small a cell can space the heads unevenly, which overstates a layer's crowding. A real layer has disordered chains, domains and pinholes, and may rebuild the face, as thiolates do on Cu, Ag and Au by binding adatoms. The search started from the stated form of the head, with acidic protons free to move, so another form may be lower. No barrier to forming the layer, or to its falling apart, was calculated. The energies leave out the entropy that a gas loses on binding, and any solvent, so they don't by themselves say which density forms. ", "face": {"name": "bare β-Mo₂N(001)", "made": "The slab was cut from the bulk crystal, with 4 atomic layers. The lowest 2 are held at the bulk's places. The best arrangements from annealing with the learned potential PET-MAD-S were at most 0.01 eV lower in DFT. It keeps the lattice constants of r²SCAN+rVV10, and was relaxed again in each layer's own cell.", "caveat": "In r²SCAN+rVV10 this slab is slightly lower with weak magnetic moments, which may be an artefact of the functional. The values here are with no spin.", "known_error": "The values are for the face as it was prepared, unless a doubt says otherwise. "}, "molecule": {"formula": "C₁₀H₆F₁₇O₃P", "smiles": "OP(=O)(O)CCC(F)(F)C(F)(F)C(F)(F)C(F)(F)C(F)(F)C(F)(F)C(F)(F)C(F)(F)F", "R": "1H,1H,2H,2H-perfluorodecyl"}, "equation": "R–PO(OH)₂ → RPO₃H* + ½ H₂", "notation": "* marks what is on the face, and a negative energy is downhill from the clean face and the gas. A tilt is from the face's normal, and the thickness runs from the clean face's highest atom to each molecule's highest, both other than H, and is averaged over the cell's molecules. The change of work function is that of the vacuum level over the face, against that under the slab.", "layers": [{"molecules_per_nm²": 3.69, "area_per_molecule_Å²": 27.1, "molecules_in_the_cell": 2, "k_points": "5×7", "energy_per_area_in_rev-vdW-DF2_eV_per_nm²": -14.0, "work_function_of_the_clean_slab_eV": {"rev-vdW-DF2": 4.14, "r²SCAN+rVV10": 3.8, "optB88-vdW": 4.15, "BEEF-vdW": 4.06}, "tilt_of_each_tail_degrees": [27, 21], "thickness_Å": 15.5, "gauche_bonds_within_the_cell's_tails": 1, "each_molecule's_bonds_to_the_face_Å": ["O–Mo 2.11, O–Mo 2.14, O–Mo 2.18", "O–Mo 2.10, O–Mo 2.22, O–Mo 2.30"], "packings_relaxed_with_the_potential": 236, "DFT's_other_packings_above_it_eV_per_molecule": [0.08, 0.18, 0.19], "doubts": ["Some of these results are doubtful; see the notes after them."], "notes_on_the_results": {"doubts": ["Protons moved as it relaxed. In each cell the molecules have given 1 to the face, where by the equation they give none. The values are of the relaxed structure."]}}, {"molecules_per_nm²": 2.77, "area_per_molecule_Å²": 36.1, "molecules_in_the_cell": 1, "k_points": "7×7", "energy_per_area_in_rev-vdW-DF2_eV_per_nm²": -9.7, "work_function_of_the_clean_slab_eV": {"rev-vdW-DF2": 4.13, "r²SCAN+rVV10": 3.8, "optB88-vdW": 4.15, "BEEF-vdW": 4.06}, "tilt_of_each_tail_degrees": [48], "thickness_Å": 12.4, "gauche_bonds_within_the_cell's_tails": 1, "each_molecule's_bonds_to_the_face_Å": ["O–Mo 2.19, O–Mo 2.23, O–Mo 2.35"], "packings_relaxed_with_the_potential": 240, "DFT's_other_packings_above_it_eV_per_molecule": [0.07, 0.1]}, {"molecules_per_nm²": 2.22, "area_per_molecule_Å²": 45.1, "molecules_in_the_cell": 2, "k_points": "3×7", "energy_per_area_in_rev-vdW-DF2_eV_per_nm²": -7.9, "work_function_of_the_clean_slab_eV": {"rev-vdW-DF2": 4.14, "r²SCAN+rVV10": 3.8, "optB88-vdW": 4.15, "BEEF-vdW": 4.06}, "tilt_of_each_tail_degrees": [58, 63], "thickness_Å": 10.7, "gauche_bonds_within_the_cell's_tails": 0, "each_molecule's_bonds_to_the_face_Å": ["O–Mo 2.16, O–Mo 2.28, O–Mo 2.30", "O–Mo 2.14, O–Mo 2.21"], "packings_relaxed_with_the_potential": 240, "DFT's_other_packings_above_it_eV_per_molecule": [0.27, 0.3, 0.3]}], "between_the_densities": {"molecules_per_nm²_with_the_lowest_energy_per_molecule": {"rev-vdW-DF2": 3.69, "r²SCAN+rVV10": 3.69, "optB88-vdW": 3.69, "BEEF-vdW": 3.69}, "one_density_is_within_0.05_eV_of_the_lowest_in_every_method": true, "note": "An added molecule's energy is a small difference between two layers, which magnifies their errors several times."}, "structure_of_one_layer": {"molecules_per_nm²": 3.69, "cell_Å": [[-3.004, 9.011, 0.0], [-6.007, 0.0, 0.0], [0.0, 0.0, 42.0]], "atoms_Å": ["Mo -6.01 3.00 1.00 held", "N -1.50 1.50 1.11 held", "Mo 0.00 0.00 1.22 held", "Mo -4.51 1.50 2.97 held", "N -3.00 0.00 3.09 held", "Mo -7.51 7.51 3.20 held", "Mo -0.02 0.00 5.05", "N -4.51 7.51 5.02", "Mo -3.01 6.01 5.30", "Mo -7.48 7.54 6.93", "N -6.03 5.97 7.22", "Mo -4.47 7.43 7.09", "Mo -3.00 0.00 1.00 held", "N -7.51 7.51 1.11 held", "Mo -6.01 6.01 1.22 held", "Mo -4.51 7.51 2.97 held", "N -3.00 6.01 3.09 held", "Mo -4.51 4.51 3.20 held", "Mo -5.98 6.00 5.14", "N -1.50 4.50 5.10", "Mo -6.01 3.01 5.37", "Mo -4.61 4.36 7.11", "N -2.99 3.01 7.84", "Mo -1.73 4.58 7.17", "Mo -3.00 6.01 1.00 held", "N -4.51 4.51 1.11 held", "Mo -3.00 3.00 1.22 held", "Mo -1.50 4.51 2.97 held", "N -6.01 3.00 3.09 held", "Mo -1.50 1.50 3.20 held", "Mo -3.02 3.03 5.12", "N -4.51 1.52 5.06", "Mo -2.99 -0.01 5.28", "Mo -1.46 1.59 7.06", "N -0.00 0.03 7.10", "Mo -4.30 1.48 7.11", "O 1.42 1.31 9.22", "P 0.34 2.38 9.60", "O -1.02 1.88 9.10", "O 0.74 3.80 9.12", "C 0.16 2.44 11.40", "C 1.35 2.74 12.32", "C 2.34 1.60 12.42", "F 3.14 1.55 11.30", "F 1.69 0.37 12.50", "C 3.37 1.65 13.60", "F 4.25 0.62 13.40", "F 4.04 2.84 13.47", "C 2.86 1.57 15.08", "F 1.90 0.61 15.19", "F 2.29 2.78 15.40", "C 4.03 1.25 16.08", "F 4.41 -0.04 15.87", "F 5.08 2.07 15.78", "C 3.69 1.40 17.60", "F 3.31 2.69 17.85", "F 2.65 0.57 17.88", "C 4.90 1.06 18.55", "F 5.88 1.99 18.33", "F 5.39 -0.17 18.24", "C 4.56 1.07 20.08", "F 4.03 2.28 20.41", "F 3.64 0.10 20.34", "C 5.79 0.81 21.02", "F 6.36 -0.38 20.75", "F 6.73 1.78 20.89", "F 5.35 0.80 22.29", "H 3.04 2.99 8.88", "H -0.32 1.49 11.68", "H -0.61 3.22 11.56", "H 0.96 2.94 13.33", "H 1.91 3.63 12.00", "O -2.20 5.27 9.23", "P -2.74 6.63 9.66", "O -4.09 7.12 9.13", "O -1.58 7.69 9.22", "C -2.93 6.71 11.45", "C -1.72 6.28 12.29", "C -2.11 6.29 13.77", "F -3.09 5.33 13.99", "F -2.67 7.50 14.12", "C -0.91 6.02 14.72", "F -0.35 4.82 14.38", "F 0.02 7.00 14.48", "C -1.24 6.00 16.26", "F -2.21 5.06 16.47", "F -1.73 7.23 16.60", "C -0.02 5.65 17.20", "F 0.37 4.38 16.92", "F 1.01 6.50 16.92", "C -0.35 5.76 18.74", "F -0.76 7.03 19.01", "F -1.37 4.90 19.02", "C 0.86 5.43 19.69", "F 1.84 6.36 19.48", "F 1.36 4.20 19.37", "C 0.50 5.43 21.21", "F -0.08 6.62 21.55", "F -0.39 4.43 21.46", "C 1.72 5.23 22.18", "F 2.37 4.08 21.90", "F 2.59 6.25 22.09", "F 1.25 5.16 23.44", "H -1.71 8.70 9.38", "H -3.80 6.07 11.66", "H -3.23 7.74 11.69", "H -0.87 6.97 12.14", "H -1.40 5.27 12.03"]}, "run_times": ["rev-vdW-DF2 relaxation of a molecule in VASP, with the learned potential PET-MAD-S choosing the steps, 3 runs (37 atoms): 749 to 2,086 s each on 32 vCPUs (AMD EPYC).", "single points of a molecule in VASP, in rev-vdW-DF2, optB88-vdW, BEEF-vdW (37 atoms): 1,159 s on 32 vCPUs (AMD EPYC).", "single points of a molecule in VASP, in r²SCAN+rVV10 (37 atoms): 684 s on 32 vCPUs (AMD EPYC).", "rev-vdW-DF2 relaxation of a molecule in VASP, with the learned potential PET-MAD-S choosing the steps (2 atoms): 160 s on 8 vCPUs (AMD EPYC).", "single points of a molecule in VASP, in rev-vdW-DF2, optB88-vdW, BEEF-vdW (2 atoms): 206 s on 8 vCPUs (AMD EPYC).", "single points of a molecule in VASP, in r²SCAN+rVV10 (2 atoms): 183 s on 8 vCPUs (AMD EPYC).", "search over packings with the learned potential PET-MAD-S and D3, 12 runs (60 to 132 atoms): 715 to 2,741 s each on 32 vCPUs (AMD EPYC, Intel Xeon).", "rev-vdW-DF2 relaxation in VASP, with the learned potential PET-MAD-S choosing the steps, 15 runs (60 to 132 atoms): 3,300 to 34,524 s each on 32 vCPUs (AMD EPYC, Intel Xeon).", "rev-vdW-DF2 relaxation in VASP, with the learned potential PET-MAD-S choosing the steps, 4 runs (24 to 36 atoms): 1,682 to 7,109 s each on 16 vCPUs (AMD EPYC, Intel Xeon).", "single points in VASP, in rev-vdW-DF2, optB88-vdW, BEEF-vdW, 4 runs (60 to 132 atoms): 3,518 to 10,546 s each on 32 vCPUs (AMD EPYC, Intel Xeon).", "single points in VASP, in r²SCAN+rVV10, 5 runs (24 to 108 atoms): 3,669 to 12,717 s each on 32 vCPUs (AMD EPYC).", "single points in VASP, in rev-vdW-DF2, with spin, 3 runs (60 to 132 atoms): 2,024 to 6,522 s each on 32 vCPUs (AMD EPYC).", "single points in VASP, in rev-vdW-DF2, optB88-vdW, BEEF-vdW, 2 runs (24 to 36 atoms): 3,354 to 5,434 s each on 16 vCPUs (AMD EPYC).", "search over packings with the learned potential PET-MAD-S and D3, 6 runs (36 to 60 atoms): 541 to 1,603 s each on 16 vCPUs (AMD EPYC).", "single points in VASP, with no result as it ran out of memory: 5,570 s on 32 vCPUs (Intel Xeon).", "single points in VASP, in r²SCAN+rVV10 (132 atoms): 12,185 s on 60 vCPUs (AMD EPYC)."]}